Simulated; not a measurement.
{"material": "R-3m GeSb₂Te₄(0001) on Cmcm NaAlF₄(010)", "family": "junctions of semiconductors and insulators", "design": {"substrate": "NaAlF4", "film": "GeSb2Te4", "fit": 1}, "method": "One abrupt interface between two stoichiometric slabs in vacuum, at 0 K, with the film strained to the substrate. Indices are on the axes of each space group's standard setting. Each crystal was relaxed beforehand in r²SCAN+rVV10 in VASP. The learned potential PET-MAD ranked its faces and endings, and with D3 chose the arrangement, and but for magnetic metals and some other magnets set the film's thinning and inner displacements and each slab's far face, which DFT holds as they are. r²SCAN+rVV10 in our DFT code (PAW, 480 eV, dipole correction) relaxed up to 6 Å on each side of the interface, and the same atoms of each slab alone, for up to three pairs of endings. The values are those of the pair with the highest work of separation less the cost of its two cuts, which is the potential's less what the bare slabs gain in DFT. Band edges are those of the unstrained bulk crystals in HSE06, plus any spin–orbit shift, lined up by the atoms' potentials in each slab's middle, and followed to the interface along any field there. The spin–orbit shifts of GeSb₂Te₄ are HSE06's own, on that build. They're how far the whole zone's edges move, against the mean potential, when the coupling is turned on.", "check_against_measurements": {"summary": "The valence offsets were compared with published measurements on 103 pairs, whatever face was measured, and the conduction offsets on 40, many of them derived from measured gaps. They were 0.91 and 0.93 eV off (root mean square). Half of the valence offsets were within 0.38 eV, but 19 missed by over 1 eV, and the worst by 3.9 eV. Sorted afterwards, those with a face that is said to be made neutral by a partly filled plane, or with a warning of a field, did no better than predicting no change, and those with a gap of over 6 eV were about 1.2 eV off. The work and the dipole are unchecked. About a fifth of the library was added after this comparison: most of its magnets, ordered alloys and semimetals, every crystal of over 24 atoms, and those with Pr, Nd or a noble gas.", "properties": {"valence offset": {"bar": "missed, with a mean error in a change of 0.92 eV, against a bar of 0.35 and 1.76 for predicting no change", "least_change_taken_as_resolved": "0.95 eV"}, "conduction offset": {"bar": "missed, with a mean error in a change of 0.70 eV, against a bar of 0.35 and 1.42 for predicting no change", "least_change_taken_as_resolved": "0.95 eV"}}}, "known_limit": "Our DFT code often warns that a k-mesh, which is shifted off Γ, lacks the crystal's symmetry. For 107 bulk crystals with that warning, the HSE06 gaps were within 0.1 eV of VASP's. Its effect on the slabs is untested.", "warnings": ["GeSb₂Te₄ is a small ordered cell, which stands for a crystal whose mixed atoms are usually disordered. Its gap and band edges may differ from a random one's by a few tenths of an eV.", "Nothing tests how far the two crystals would react in time, or whether this interface could be grown. Other faces, endings or oxygen contents can give very different values."], "caution": "Some of these results are doubtful; see the notes after them.", "substrate": {"formula": "NaAlF4", "space_group": "Cmcm", "lattice_lengths_A": [3.606, 14.765, 5.215], "face": "(010)", "cells_in_the_ending": 1, "outer_planes_before_relaxing": "Na, F₂ at 0.4 Å, AlF at 1.6 Å, F₂ at 2.9 Å", "on_the_relaxed_bare_face": "each element's outermost atom lies at a depth of 0.0 Å for Na, 0.0 Å for F and 1.2 Å for Al", "hse06_gap_eV": 9.29, "r2scan_rvv10_gap_without_spin_orbit_coupling_eV": 7.71, "spin_orbit_coupling_included": false, "bare_ionisation_energy_eV": 9.6, "bare_electron_affinity_eV": 0.31}, "film": {"formula": "GeSb2Te4", "space_group": "R-3m", "lattice_lengths_A": [4.26, 4.26, 41.25], "face": "(0001)", "cells_in_the_ending": 1, "outer_planes_before_relaxing": "Te, Sb at 1.7 Å", "on_the_relaxed_bare_face": "each element's outermost atom lies at a depth of 0.0 Å for Te, 1.7 Å for Sb and 5.5 Å for Ge", "note": "The lattice lengths are the unstrained crystal's, and the bare levels the strained film's.", "hse06_gap_eV": 0.12, "r2scan_rvv10_gap_without_spin_orbit_coupling_eV": 0.31, "spin_orbit_coupling_included": true, "bare_ionisation_energy_eV": 4.47, "bare_electron_affinity_eV": 4.34}, "fit": "5 cells of GeSb₂Te₄(0001) on 4 of NaAlF₄(010), with [10-10] along [100], in 75.2 Å² and 214 atoms; the film is strained by −2.1% and −2.2% in the plane and +2.3% along its normal", "values": {"valence_offset_eV": 5.48, "conduction_offset_eV": -3.69, "work_of_separation_J_per_m2": 0.22, "shortest_distance_across_A": 3.3, "interface_dipole_eV": 0.34, "alignment": "straddling (type I), with the lower conduction edge in GeSb₂Te₄ and the higher valence edge in GeSb₂Te₄"}, "standard_errors": {}, "definitions": {"valence_offset_eV": "The film's valence edge less the substrate's.", "conduction_offset_eV": "The film's conduction edge less the substrate's.", "work_of_separation_J_per_m2": "The energy to part the interface into two relaxed slabs, with the film still strained.", "shortest_distance_across_A": "The shortest distance between an atom of the substrate and one of the film.", "interface_dipole_eV": "How far joining raises the film's levels against the substrate's, from where a common vacuum level puts them."}, "search": ["the learned potential PET-MAD, with D3's dispersion, relaxed 32 placings, and has a work of separation of 0.25 J/m² for this one", "NaAlF₄ ends, before relaxing and in one cell of its face, in Na, F₂ at 0.4 Å, AlF at 1.6 Å, F₂ at 2.9 Å", "GeSb₂Te₄ ends, before relaxing and in one cell of its face, in Te, Sb at 1.7 Å"], "other_endings": [], "bonding": "shortest distance across 3.30 Å (Te–Na, the film's atom first); contacts within 1.17 times their covalent radii and 0.7 Å of both atoms' shortest: Te–Na 5.3 per nm² at 3.30–3.39 Å", "structure": {"cell_A": [[-7.213, 0.0, 0.0], [-3.606, -10.43, 0.0], [0.0, 0.0, 61.44]], "symbols": "Na F F Al F F F F Al F F Na Na F F Al F F F F Al F F Na Na F F Al F F F F Al F F Na Na F F Al F F F F Al F F Na Na F F Al F F F F Al F F Na Na F F Al F F F F Al F F Na Na F F Al F F F F Al F F Na Na F F Al F F F F Al F F Na Na F F Al F F F F Al F F Na Na F F Al F F F F Al F F Na Na F F Al F F F F Al F F Na Na F F Al F F F F Al F F Na Te Sb Te Ge Te Sb Te Te Sb Te Ge Te Sb Te Te Sb Te Ge Te Sb Te Te Sb Te Ge Te Sb Te Te Sb Te Ge Te Sb Te Te Sb Te Ge Te Sb Te Te Sb Te Ge Te Sb Te Te Sb Te Ge Te Sb Te Te Sb Te Ge Te Sb Te Te Sb Te Ge Te Sb Te", "substrate_atoms": 144, "positions_from_the_learned_potential_A": [[-5.41, -1.3, 6.76], [-7.21, -5.18, 6.77], [-7.21, -2.63, 6.78], [-3.61, -3.91, 7.98], [-5.41, -3.91, 8.07], [-7.22, -2.61, 9.29], [-7.21, -5.22, 9.28], [-5.41, -1.3, 10.49], [-7.21, -1.3, 10.55], [-7.21, -0.06, 11.82], [-7.21, -2.55, 11.82], [-5.41, -3.91, 12.17], [-7.21, -1.3, 13.78], [-5.41, -5.16, 14.14], [-5.41, -2.67, 14.14], [-5.41, -3.91, 15.4], [-7.21, -3.91, 15.47], [-5.41, -2.61, 16.67], [-5.41, -5.21, 16.67], [-7.21, -1.3, 17.87], [-5.41, -1.3, 17.94], [-5.41, -0.06, 19.2], [-5.41, -2.55, 19.2], [-7.21, -3.91, 19.55], [-5.41, -1.3, 21.17], [-7.21, -5.16, 21.52], [-7.21, -2.67, 21.52], [-3.59, -3.91, 22.78], [-5.41, -3.92, 22.93], [-7.3, -2.61, 24.06], [-7.31, -5.22, 24.06], [-5.41, -1.3, 25.08], [-7.18, -1.3, 25.35], [-3.71, -0.03, 26.55], [-3.72, -2.57, 26.56], [-5.41, -4.03, 26.61], [-1.81, -1.3, 6.76], [-3.61, -5.18, 6.77], [-3.61, -2.63, 6.78], [-7.21, -3.91, 7.98], [-1.8, -3.91, 8.07], [-3.61, -2.61, 9.29], [-3.61, -5.22, 9.28], [-1.8, -1.3, 10.49], [-3.61, -1.3, 10.55], [-3.61, -0.06, 11.82], [-3.61, -2.55, 11.82], [-1.8, -3.91, 12.17], [-3.61, -1.3, 13.78], [-1.8, -5.16, 14.14], [-1.8, -2.67, 14.14], [-1.8, -3.91, 15.4], [-3.61, -3.91, 15.47], [-1.8, -2.61, 16.67], [-9.02, -5.21, 16.67], [-3.61, -1.3, 17.87], [-1.8, -1.3, 17.94], [-1.8, -0.06, 19.2], [-1.8, -2.55, 19.2], [-3.61, -3.91, 19.55], [-1.8, -1.3, 21.17], [-3.61, -5.16, 21.52], [-3.61, -2.67, 21.52], [-7.22, -3.91, 22.78], [-1.8, -3.91, 22.78], [-3.52, -2.61, 24.06], [-3.51, -5.23, 24.05], [-1.8, -1.31, 25.43], [-3.63, -1.3, 25.35], [-7.11, -0.03, 26.55], [-7.1, -2.57, 26.55], [-1.8, -3.79, 26.42], [-5.41, -6.51, 6.76], [-7.21, -10.39, 6.77], [-7.21, -7.85, 6.78], [-3.61, -9.13, 7.98], [-5.41, -9.13, 8.07], [-7.22, -7.83, 9.29], [-3.61, -0.0, 9.28], [-5.41, -6.52, 10.49], [-7.21, -6.52, 10.55], [-7.21, -5.27, 11.82], [-7.21, -7.76, 11.82], [-5.41, -9.13, 12.17], [-7.21, -6.52, 13.78], [-5.41, -10.37, 14.14], [-5.41, -7.88, 14.14], [-5.41, -9.13, 15.4], [-7.21, -9.13, 15.47], [-5.41, -7.82, 16.67], [-1.8, 0.0, 16.67], [-7.21, -6.52, 17.87], [-5.41, -6.52, 17.94], [-5.41, -5.27, 19.2], [-5.41, -7.76, 19.2], [-7.21, -9.13, 19.55], [-5.41, -6.52, 21.17], [-7.21, -10.37, 21.52], [-7.21, -7.88, 21.52], [-3.62, -9.13, 22.78], [-5.41, -9.13, 22.78], [-7.12, -7.81, 24.05], [-3.51, -0.0, 24.06], [-5.41, -6.32, 25.27], [-7.21, -6.52, 25.35], [-3.48, -5.25, 26.56], [-3.73, -7.78, 26.57], [-5.41, -9.23, 26.43], [-9.02, -6.51, 6.76], [-3.61, -10.39, 6.77], [-3.61, -7.85, 6.78], [-7.21, -9.13, 7.98], [-9.02, -9.13, 8.07], [-3.61, -7.83, 9.29], [-7.21, -0.0, 9.28], [-9.02, -6.52, 10.49], [-3.61, -6.52, 10.55], [-3.61, -5.27, 11.82], [-3.61, -7.76, 11.82], [-9.02, -9.13, 12.17], [-3.61, -6.52, 13.78], [-9.02, -10.37, 14.14], [-9.02, -7.88, 14.14], [-9.02, -9.13, 15.4], [-3.61, -9.13, 15.47], [-9.02, -7.82, 16.67], [-5.41, 0.0, 16.67], [-3.61, -6.52, 17.87], [-9.02, -6.52, 17.94], [-9.02, -5.27, 19.2], [-9.02, -7.76, 19.2], [-3.61, -9.13, 19.55], [-9.02, -6.52, 21.17], [-3.61, -10.37, 21.52], [-3.61, -7.88, 21.52], [-7.2, -9.12, 22.78], [-9.01, -9.13, 22.93], [-3.7, -7.82, 24.06], [-0.09, -0.0, 24.06], [-9.02, -6.72, 25.27], [-3.61, -6.52, 25.35], [-7.33, -5.25, 26.56], [-7.09, -7.79, 26.56], [-9.01, -9.0, 26.61], [-6.64, -3.35, 54.68], [-5.44, -5.44, 52.95], [-4.24, -3.35, 50.89], [-6.65, -3.35, 49.2], [-5.45, -5.43, 47.48], [-7.85, -5.43, 45.43], [-6.65, -3.35, 43.69], [-5.44, -5.43, 40.64], [-4.24, -3.35, 38.91], [-6.64, -3.35, 36.85], [-5.44, -5.44, 35.13], [-7.84, -5.42, 33.45], [-6.64, -3.34, 31.37], [-5.44, -5.44, 29.66], [-3.03, -5.43, 54.68], [-9.04, -7.52, 52.95], [-7.85, -5.43, 50.89], [-3.04, -5.44, 49.2], [-9.05, -7.52, 47.48], [-4.24, -7.52, 45.43], [-3.04, -5.44, 43.69], [-9.04, -7.52, 40.64], [-7.84, -5.44, 38.91], [-3.04, -5.43, 36.85], [-9.05, -7.52, 35.13], [-4.24, -7.53, 33.45], [-3.06, -5.43, 31.4], [-9.05, -7.51, 29.65], [-10.25, -9.61, 54.68], [-5.44, -1.26, 52.95], [-7.85, -9.6, 50.89], [-10.25, -9.61, 49.2], [-5.45, -1.26, 47.48], [-0.64, -1.26, 45.43], [-10.26, -9.61, 43.69], [-5.44, -1.26, 40.64], [-7.84, -9.61, 38.91], [-10.25, -9.61, 36.85], [-5.44, -1.26, 35.13], [-0.64, -1.26, 33.45], [-10.24, -9.61, 31.37], [-5.44, -1.26, 29.59], [-6.64, -7.52, 54.68], [-5.44, -9.61, 52.95], [-4.24, -7.52, 50.89], [-6.65, -7.52, 49.2], [-5.45, -9.61, 47.48], [-7.85, -9.61, 45.43], [-6.65, -7.52, 43.69], [-5.44, -9.61, 40.64], [-4.24, -7.52, 38.91], [-6.64, -7.52, 36.85], [-5.44, -9.61, 35.13], [-7.84, -9.6, 33.44], [-6.67, -7.52, 31.4], [-5.45, -9.6, 29.68], [-3.03, -1.26, 54.68], [-1.83, -3.35, 52.95], [-0.63, -1.26, 50.89], [-3.04, -1.26, 49.2], [-1.84, -3.35, 47.48], [-4.24, -3.35, 45.43], [-3.04, -1.26, 43.69], [-1.83, -3.35, 40.64], [-0.63, -1.26, 38.91], [-3.04, -1.26, 36.85], [-1.84, -3.35, 35.13], [-4.24, -3.35, 33.45], [-3.08, -1.26, 31.37], [-1.84, -3.35, 29.68]], "relaxed_positions_A": [[-5.41, -1.3, 6.76], [-7.21, -5.18, 6.77], [-7.21, -2.63, 6.78], [-3.61, -3.91, 7.98], [-5.41, -3.91, 8.07], [-7.22, -2.61, 9.29], [-7.21, -5.22, 9.28], [-5.41, -1.3, 10.49], [-7.21, -1.3, 10.55], [-7.21, -0.06, 11.82], [-7.21, -2.55, 11.82], [-5.41, -3.91, 12.17], [-7.21, -1.3, 13.78], [-5.41, -5.16, 14.14], [-5.41, -2.67, 14.14], [-5.41, -3.91, 15.4], [-7.21, -3.91, 15.47], [-5.41, -2.61, 16.67], [-5.41, -5.21, 16.67], [-7.21, -1.3, 17.87], [-5.41, -1.3, 17.94], [-5.41, -0.06, 19.2], [-5.41, -2.55, 19.2], [-7.21, -3.91, 19.55], [-5.41, -1.3, 21.17], [-7.21, -5.16, 21.52], [-7.21, -2.67, 21.52], [-3.59, -3.91, 22.78], [-5.41, -3.91, 22.92], [-7.31, -2.61, 24.06], [-7.31, -5.22, 24.05], [-5.41, -1.3, 25.07], [-7.18, -1.3, 25.35], [-3.71, -0.03, 26.55], [-3.72, -2.57, 26.55], [-5.41, -4.03, 26.61], [-1.81, -1.3, 6.76], [-3.61, -5.18, 6.77], [-3.61, -2.63, 6.78], [-7.21, -3.91, 7.98], [-1.8, -3.91, 8.07], [-3.61, -2.61, 9.29], [-3.61, -5.22, 9.28], [-1.8, -1.3, 10.49], [-3.61, -1.3, 10.55], [-3.61, -0.06, 11.82], [-3.61, -2.55, 11.82], [-1.8, -3.91, 12.17], [-3.61, -1.3, 13.78], [-1.8, -5.16, 14.14], [-1.8, -2.67, 14.14], [-1.8, -3.91, 15.4], [-3.61, -3.91, 15.47], [-1.8, -2.61, 16.67], [-9.02, -5.21, 16.67], [-3.61, -1.3, 17.87], [-1.8, -1.3, 17.94], [-1.8, -0.06, 19.2], [-1.8, -2.55, 19.2], [-3.61, -3.91, 19.55], [-1.8, -1.3, 21.17], [-3.61, -5.16, 21.52], [-3.61, -2.67, 21.52], [-7.22, -3.91, 22.78], [-1.8, -3.91, 22.77], [-3.51, -2.61, 24.06], [-3.51, -5.22, 24.05], [-1.8, -1.31, 25.43], [-3.63, -1.3, 25.35], [-7.1, -0.03, 26.55], [-7.1, -2.57, 26.55], [-1.8, -3.79, 26.42], [-5.41, -6.51, 6.76], [-7.21, -10.39, 6.77], [-7.21, -7.85, 6.78], [-3.61, -9.13, 7.98], [-5.41, -9.13, 8.07], [-7.22, -7.83, 9.29], [-3.61, -0.0, 9.28], [-5.41, -6.52, 10.49], [-7.21, -6.52, 10.55], [-7.21, -5.27, 11.82], [-7.21, -7.76, 11.82], [-5.41, -9.13, 12.17], [-7.21, -6.52, 13.78], [-5.41, -10.37, 14.14], [-5.41, -7.88, 14.14], [-5.41, -9.13, 15.4], [-7.21, -9.13, 15.47], [-5.41, -7.82, 16.67], [-1.8, 0.0, 16.67], [-7.21, -6.52, 17.87], [-5.41, -6.52, 17.94], [-5.41, -5.27, 19.2], [-5.41, -7.76, 19.2], [-7.21, -9.13, 19.55], [-5.41, -6.52, 21.17], [-7.21, -10.37, 21.52], [-7.21, -7.88, 21.52], [-3.62, -9.12, 22.78], [-5.41, -9.12, 22.77], [-7.11, -7.82, 24.06], [-3.51, 0.0, 24.06], [-5.41, -6.32, 25.27], [-7.21, -6.52, 25.36], [-3.48, -5.25, 26.56], [-3.72, -7.78, 26.56], [-5.41, -9.24, 26.41], [-9.02, -6.51, 6.76], [-3.61, -10.39, 6.77], [-3.61, -7.85, 6.78], [-7.21, -9.13, 7.98], [-9.02, -9.13, 8.07], [-3.61, -7.83, 9.29], [-7.21, -0.0, 9.28], [-9.02, -6.52, 10.49], [-3.61, -6.52, 10.55], [-3.61, -5.27, 11.82], [-3.61, -7.76, 11.82], [-9.02, -9.13, 12.17], [-3.61, -6.52, 13.78], [-9.02, -10.37, 14.14], [-9.02, -7.88, 14.14], [-9.02, -9.13, 15.4], [-3.61, -9.13, 15.47], [-9.02, -7.82, 16.67], [-5.41, 0.0, 16.67], [-3.61, -6.52, 17.87], [-9.02, -6.52, 17.94], [-9.02, -5.27, 19.2], [-9.02, -7.76, 19.2], [-3.61, -9.13, 19.55], [-9.02, -6.52, 21.17], [-3.61, -10.37, 21.52], [-3.61, -7.88, 21.52], [-7.2, -9.12, 22.78], [-9.02, -9.13, 22.92], [-3.7, -7.82, 24.06], [-0.1, 0.0, 24.06], [-9.01, -6.72, 25.26], [-3.6, -6.52, 25.36], [-7.33, -5.25, 26.56], [-7.09, -7.78, 26.56], [-9.01, -9.01, 26.62], [-6.64, -3.35, 54.7], [-5.43, -5.44, 52.96], [-4.24, -3.35, 50.91], [-6.64, -3.35, 49.22], [-5.44, -5.44, 47.49], [-7.85, -5.44, 45.44], [-6.65, -3.35, 43.7], [-5.43, -5.43, 40.66], [-4.23, -3.35, 38.92], [-6.64, -3.35, 36.87], [-5.44, -5.44, 35.15], [-7.84, -5.43, 33.45], [-6.64, -3.34, 31.38], [-5.44, -5.44, 29.67], [-3.03, -5.43, 54.7], [-9.04, -7.52, 52.96], [-7.84, -5.43, 50.91], [-3.04, -5.44, 49.22], [-9.05, -7.52, 47.49], [-4.24, -7.52, 45.44], [-3.04, -5.44, 43.7], [-9.04, -7.52, 40.66], [-7.84, -5.44, 38.92], [-3.03, -5.43, 36.87], [-9.05, -7.52, 35.15], [-4.24, -7.52, 33.45], [-3.06, -5.43, 31.41], [-9.05, -7.51, 29.67], [-10.24, -9.61, 54.7], [-5.43, -1.26, 52.96], [-7.84, -9.6, 50.91], [-10.25, -9.61, 49.22], [-5.44, -1.26, 47.49], [-0.63, -1.26, 45.44], [-10.25, -9.61, 43.7], [-5.43, -1.26, 40.66], [-7.84, -9.61, 38.92], [-10.25, -9.61, 36.87], [-5.44, -1.27, 35.15], [-0.63, -1.26, 33.45], [-10.25, -9.61, 31.38], [-5.44, -1.26, 29.63], [-6.64, -7.52, 54.7], [-5.43, -9.61, 52.96], [-4.24, -7.52, 50.91], [-6.64, -7.52, 49.22], [-5.44, -9.61, 47.49], [-7.85, -9.61, 45.44], [-6.65, -7.52, 43.7], [-5.43, -9.61, 40.66], [-4.23, -7.52, 38.92], [-6.64, -7.52, 36.87], [-5.44, -9.61, 35.15], [-7.85, -9.6, 33.44], [-6.67, -7.53, 31.4], [-5.45, -9.61, 29.69], [-3.03, -1.26, 54.7], [-1.83, -3.35, 52.96], [-0.63, -1.26, 50.91], [-3.04, -1.27, 49.22], [-1.84, -3.35, 47.49], [-4.24, -3.35, 45.44], [-3.04, -1.26, 43.7], [-1.83, -3.35, 40.66], [-0.63, -1.27, 38.92], [-3.03, -1.26, 36.87], [-1.83, -3.35, 35.15], [-4.24, -3.35, 33.44], [-3.07, -1.26, 31.39], [-1.84, -3.35, 29.69]], "largest_force_eV_per_A": 0.074}, "notes_on_the_results": {"warnings": ["Spin–orbit coupling may close or invert GeSb₂Te₄'s gap, so its edges may be out by a few tenths of an eV.", "The comparison with measurements had no search of the whole zone, and took every spin–orbit shift from r²SCAN, so it doesn't test how the edges of GeSb₂Te₄ are found here."]}, "run_times": ["structure search with the learned potential PET-MAD and D3 (214 atoms): 702 s on 16 vCPUs (AMD EPYC).", "r²SCAN+rVV10 potentials and edges of a bulk crystal in our DFT code, 2 runs (7 to 12 atoms): 8 to 18 s each on 16 vCPUs (Intel Xeon).", "HSE06 band edges of a bulk crystal in our DFT code, 2 runs (7 to 12 atoms): 6 to 31 s each on 16 vCPUs (AMD EPYC).", "r²SCAN+rVV10 relaxation of a slab in our DFT code, 3 runs (70 to 214 atoms): 46 to 1,372 s each on 16 vCPUs (AMD EPYC, Intel Xeon).", "r²SCAN+rVV10 single point of a slab in our DFT code, 3 runs (70 to 214 atoms): 40 to 347 s each on 16 vCPUs (AMD EPYC, Intel Xeon).", "HSE06 band edges of NaAlF₄, at listed points and over the zone, in our DFT code (12 atoms): 11 s on 16 vCPUs (AMD EPYC).", "HSE06 band edges of GeSb₂Te₄, at listed points and over the zone, in our DFT code (7 atoms): 35 s on 16 vCPUs (Intel Xeon).", "HSE06 band edges of GeSb₂Te₄ over the zone, without and with spin–orbit coupling, each started from r²SCAN, in our DFT code (7 atoms): 131 s on 16 vCPUs (Intel Xeon)."]}